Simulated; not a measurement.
{"material": "amorphous Si₄₈Y₄₄Ta₈ oxynitride with 30% N", "family": "silicate, aluminate and oxynitride glasses", "design": {"Al": 0, "Mg": 0, "Sr": 0, "La": 0, "Y": 44, "Sc": 0, "Ta": 8, "Ti": 0, "nitrogen": 30}, "nominal_atomic_percent": {"Si": 18.59, "Y": 17.04, "Ta": 3.1, "O": 42.9, "N": 18.38}, "method": "One small cell of this glass, which a learned potential quenched from the melt. r²SCAN in the DFT code relaxed the atoms without spin, in a cell whose volume the potential had set, and HSE06 was run on the result. A gap lies between a cell's highest filled and lowest empty levels at Γ, so tail and defect states count. The formation energy is from the elements' crystals and O₂ and N₂ molecules, with no correction. The quench is many orders of magnitude faster than any real melt's, and the glass has no hydrogen or pores, so a deposited film may be denser or lighter. This composition may crystallise, unmix or lose nitrogen when it is really melted.", "check_against_measurements": "None of these values has been checked against measurements.", "atoms_in_the_cell": {"N": 14, "O": 35, "Si": 15, "Ta": 2, "Y": 14}, "shows_crystalline_order": false, "formation_energy_ev_per_atom": -2.758, "r2scan_gap_ev": 3.263, "hse06_gap_ev": 4.193, "relaxation": {"converged": true, "steps": 7, "energy_change_ev": -0.185, "largest_force_left_ev_per_angstrom": 0.038}, "structure_from_the_learned_potential": {"cubic_cell_side_angstrom": 10.2, "positions_angstrom": {"N": [[1.077, 9.001, 0.214], [8.472, 2.002, 7.434], [6.835, 5.22, 4.737], [9.244, 9.466, 8.541], [4.258, 9.767, 9.357], [0.432, 1.624, 2.903], [9.843, 9.215, 2.869], [6.557, 0.355, 8.02], [7.966, 2.711, 3.841], [5.05, 1.783, 0.068], [2.193, 5.266, 7.377], [5.427, 4.641, 0.09], [9.912, 1.239, 0.243], [3.775, 1.769, 7.316]], "O": [[6.465, 7.258, 10.004], [9.626, 4.33, 5.062], [2.096, 6.903, 5.316], [2.502, 1.724, 0.998], [9.275, 7.351, 0.925], [2.022, 4.664, 2.916], [0.32, 7.34, 7.053], [0.249, 5.192, 9.211], [8.502, 10.12, 5.946], [6.127, 2.18, 5.762], [7.517, 2.761, 0.443], [8.703, 5.15, 2.709], [6.81, 9.972, 0.661], [4.621, 8.563, 2.019], [7.642, 7.741, 3.956], [2.854, 7.774, 7.956], [2.712, 3.474, 9.203], [2.418, 9.707, 3.046], [3.698, 1.575, 4.208], [2.548, 5.771, 0.045], [1.515, 0.643, 8.563], [5.354, 7.466, 5.296], [4.116, 4.606, 5.284], [7.766, 5.253, 8.978], [5.402, 3.365, 3.368], [3.614, 9.454, 5.799], [5.314, 6.101, 7.979], [0.906, 0.056, 5.064], [6.246, 0.856, 3.23], [4.632, 5.839, 2.988], [7.796, 7.312, 6.493], [1.511, 7.321, 2.122], [6.15, 3.099, 8.279], [1.527, 2.522, 5.802], [0.54, 3.508, 0.841]], "Si": [[1.889, 6.904, 6.967], [8.321, 0.221, 7.564], [6.064, 3.126, 10.007], [0.284, 10.156, 9.477], [1.858, 4.905, 9.001], [5.807, 0.283, 9.656], [0.289, 8.318, 1.549], [6.897, 6.913, 5.176], [6.239, 5.799, 9.315], [0.917, 0.062, 3.373], [0.872, 1.979, 1.294], [6.748, 1.956, 7.264], [6.381, 2.216, 4.114], [8.294, 4.405, 4.065], [5.247, 4.844, 4.13]], "Ta": [[2.858, 1.03, 5.721], [3.216, 1.364, 9.076]], "Y": [[3.044, 8.003, 0.174], [9.144, 3.332, 9.294], [3.53, 7.804, 3.882], [6.806, 7.992, 1.812], [9.49, 8.375, 5.226], [4.259, 4.193, 7.393], [3.609, 4.318, 1.466], [9.025, 7.112, 8.675], [4.209, 0.608, 2.261], [8.283, 1.193, 1.952], [4.874, 8.399, 7.314], [9.651, 1.973, 5.309], [1.733, 4.576, 5.026], [0.339, 5.458, 1.694]]}}, "structure_relaxed_by_dft": {"cubic_cell_side_angstrom": 10.2, "positions_angstrom": {"N": [[1.069, 8.972, 0.223], [8.485, 1.979, 7.441], [6.82, 5.208, 4.742], [9.236, 9.458, 8.574], [4.264, 9.756, 9.394], [0.429, 1.637, 2.906], [9.844, 9.227, 2.877], [6.57, 0.339, 8.02], [7.973, 2.72, 3.827], [5.071, 1.789, 0.04], [2.215, 5.296, 7.397], [5.413, 4.638, 0.043], [9.956, 1.246, 0.242], [3.78, 1.741, 7.305]], "O": [[6.536, 7.247, 10.026], [9.611, 4.309, 5.125], [2.051, 6.888, 5.302], [2.528, 1.79, 1.046], [9.26, 7.363, 0.955], [2.0, 4.626, 2.904], [0.301, 7.346, 7.055], [0.271, 5.224, 9.229], [8.507, 10.101, 5.966], [6.149, 2.139, 5.755], [7.532, 2.772, 0.387], [8.769, 5.199, 2.793], [6.838, 9.989, 0.658], [4.641, 8.564, 2.031], [7.592, 7.717, 3.957], [2.83, 7.81, 7.924], [2.702, 3.467, 9.181], [2.408, 9.726, 2.987], [3.632, 1.602, 4.214], [2.562, 5.756, 0.072], [1.551, 0.615, 8.586], [5.318, 7.429, 5.317], [4.101, 4.593, 5.292], [7.778, 5.249, 8.962], [5.386, 3.348, 3.386], [3.553, 9.431, 5.711], [5.333, 6.159, 7.998], [0.94, 0.069, 5.054], [6.229, 0.861, 3.223], [4.605, 5.803, 2.989], [7.791, 7.296, 6.481], [1.511, 7.326, 2.144], [6.174, 3.125, 8.229], [1.506, 2.508, 5.86], [0.519, 3.513, 0.829]], "Si": [[1.865, 6.916, 6.95], [8.332, 0.208, 7.582], [6.071, 3.134, 9.962], [0.284, 10.139, 9.489], [1.878, 4.918, 9.008], [5.812, 0.281, 9.661], [0.284, 8.312, 1.577], [6.864, 6.904, 5.189], [6.261, 5.811, 9.319], [0.917, 0.078, 3.372], [0.891, 2.007, 1.311], [6.76, 1.945, 7.26], [6.391, 2.21, 4.107], [8.304, 4.405, 4.102], [5.233, 4.83, 4.138]], "Ta": [[2.828, 1.024, 5.712], [3.23, 1.364, 9.061]], "Y": [[3.029, 8.006, 0.162], [9.178, 3.334, 9.267], [3.481, 7.795, 3.848], [6.888, 8.015, 1.796], [9.448, 8.34, 5.209], [4.283, 4.255, 7.408], [3.585, 4.266, 1.467], [9.04, 7.113, 8.71], [4.214, 0.581, 2.231], [8.3, 1.235, 1.922], [4.807, 8.471, 7.264], [9.657, 1.957, 5.324], [1.723, 4.544, 5.021], [0.34, 5.463, 1.672]]}}, "run_times": ["a learned potential's quench at 7 K/ps in LAMMPS, 4 melts to a run, 4 runs (398 to 400 atoms): 4,417 to 4,590 s each on 4 vCPUs (AMD EPYC).", "a learned potential's quench of 6 small cells in LAMMPS (83 atoms): 324 s on 4 vCPUs (AMD EPYC).", "r²SCAN relaxation, 6 runs (80 to 83 atoms): 30 to 75 s each on 16 vCPUs (AMD EPYC, Intel Xeon).", "r²SCAN single point, 6 runs (80 to 83 atoms): 7 to 14 s each on 16 vCPUs (AMD EPYC, Intel Xeon).", "HSE06 single point, 6 runs (80 to 83 atoms): 18 to 26 s each on 16 vCPUs (AMD EPYC)."]}